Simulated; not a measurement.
{"formula": "LaAg2O4", "space_group": "I4_1/a", "property": "orbital make-up of the electronic states", "method": {"name": "r²SCAN, with Löwdin's projections of the states", "program": "our DFT code", "known_error": "In our tests on 61 crystals, our DFT code and VASP agreed within 0.05 eV on a centre and 1 point on a share nine times in ten, but another choice of orbitals often changes a share by 10 to 60% of itself, and typically moves a centre by 0.1 eV, or by 0.3 for an early metal's d and 0.7 for a metal's p."}, "notes": ["Our DFT code projects the states on free atoms' orbitals, made orthogonal by Löwdin's method, and our own script averages over energy, so counts and shares are approximate.", "A shell's centre is the mean energy of the middle 80% of its filled states, over all its element's atoms, and its marks are the means around their 10% and 90% points. Its count includes its share of the bonds, so a formally empty shell has one too.", "What a shell has below the lowest energy that is counted, as in the 2s bands of N, O and F, is left out, so its count can be short.", "Energies are from the valence-band top, and states are counted down to −12 eV. A shell may have gaps between its marks, so its centre is a mean and needn't be a level. Weight in a distant band can pull a mark far out, and the centre too.", "The shares of the highest filled and the lowest empty state are means over any states that are degenerate with them. Those within 0.3 eV can differ, since a flatter band nearby can outweigh that state.", "The rest of the states lies in shells that aren't named, such as most elements' outer s, or in no orbital, as between the atoms. Most metals' empty p shells aren't projected on, so their neighbours' counts and shares take in part of that weight.", "The d shell of La is wide enough to take in part of the neighbours' states, so its weight in the filled states can be too high.", "The f shell of La is empty in the free atom, so its count is mixed in from other states, and its weight in the filled states depends much on the projection.", "The remaining notes are on the crystal's structure and ground state.", "r²SCAN can choose the wrong magnetic order, or give one to a crystal that really has none."], "caution": "The crystal's structure or ground state is in some doubt; see the notes after the results.", "structure": {"origin_choice": 2, "cell": {"a": 6.103, "c": 10.373}, "sites": [["La", "4a", 0, 0.25, 0.125], ["Ag", "8d", 0, 0, 0.5], ["O", "16f", 0.1484, 0.0495, 0.3217]], "relaxed_in": "r²SCAN", "starting_structure": "a guess, made by putting other elements into a known structure and scaling its cell"}, "values": {"filled_shells": {"La 5d": {"electrons_per_atom": 1.1, "centre_eV": -3.48, "lower_mark_eV": -6.0, "upper_mark_eV": -1.6}, "La 4f": {"electrons_per_atom": 0.2, "centre_eV": -2.45, "lower_mark_eV": -5.0, "upper_mark_eV": -1.1}, "Ag 4d": {"electrons_per_atom": 9.2, "centre_eV": -4.4, "lower_mark_eV": -6.2, "upper_mark_eV": -1.9}, "O 2p": {"electrons_per_atom": 4.9, "centre_eV": -3.03, "lower_mark_eV": -5.9, "upper_mark_eV": -1.3}}, "shares_within_0.3_eV_of_the_valence_band_top_percent": {"O 2p": 56, "Ag 4d": 35, "La 5d": 3, "La 4f": 1, "the rest": 5}, "shares_within_0.3_eV_of_the_conduction_band_bottom_percent": {"O 2p": 51, "Ag 4d": 37, "La 5d": 5, "La 4f": 1, "the rest": 6}, "shares_of_the_highest_filled_state_percent": {"O 2p": 59, "Ag 4d": 34, "La 5d": 3, "La 4f": 1, "the rest": 4}, "shares_of_the_lowest_empty_state_percent": {"O 2p": 51, "Ag 4d": 36, "La 5d": 3, "La 4f": 1, "the rest": 9}}, "ground_state": {"method": "r²SCAN", "program": "our DFT code", "energy_above_hull_meV_per_atom": 0, "magnetic_order": "antiferromagnetic"}, "notes_on_the_results": {"notes": ["The remaining notes are on the crystal's structure and ground state.", "In its magnetic order, a distortion strains the crystal by up to 2.1% and shifts atoms by up to 0.07 Å, which is averaged out in the structure that is given.", "Without a U, the gap in r²SCAN of a compound with moments on an open d shell can be several times too narrow."]}, "run_times": {"this_property": ["Our DFT code, r²SCAN single point with density of states (14 atoms, 6×6×6 k-mesh, 11×11×11 k-mesh for the density of states, spin-polarised): 3.6 min on 16 vCPUs (Intel Xeon)."]}}